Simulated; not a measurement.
{"material": "P6₃/mmc Ti₂AlN(0001) on I4₁/amd BaCu₂O₂(100)", "family": "metals on semiconductors and insulators", "design": {"substrate": "BaCu2O2", "film": "Ti2AlN", "fit": 1}, "method": "One abrupt interface between two stoichiometric slabs in vacuum, at 0 K, with the film strained to the substrate. Indices are on the axes of each space group's standard setting. Each crystal was relaxed beforehand in r²SCAN+rVV10 in VASP. The learned potential PET-MAD ranked its faces and endings, and with D3 chose the arrangement, and but for magnetic metals and some other magnets set the film's thinning and inner displacements and each slab's far face, which DFT holds as they are. r²SCAN+rVV10 in our DFT code (PAW, 480 eV, dipole correction) relaxed up to 6 Å on each side of the interface, and the same atoms of each slab alone, for up to three pairs of endings. The values are those of the pair with the highest work of separation less the cost of its two cuts, which is the potential's less what the bare slabs gain in DFT. Band edges are those of the unstrained bulk crystals in HSE06, plus any spin–orbit shift from r²SCAN in VASP, lined up by the atoms' potentials in each slab's middle, and followed to the interface along any field there.", "check_against_measurements": {"summary": "The barriers were compared with published measurements on 249 pairs, whatever face was measured and with a pair's two barriers related by its measured gap, and were 0.45 eV off for electrons and 0.53 for holes (root mean square), with the largest misses on wide gaps. Their differences between two substrates under one metal beat predicting none, though for electrons only narrowly without the gaps of over 5 eV, but those between two metals on one substrate didn't: they were 0.44 eV off against 0.38, though 70% of those measured at 0.2 eV or more had the right sign. The works were compared with those of 62 pairs, mostly from liquid drops on ceramics or glass and then raised by 28% (the median by which the solid metals' calculated surface energies exceed their liquids' measured surface tensions), and were 0.76 J/m² too high on average, most of all on nitrides, SiC and diamond, and their differences were worse than predicting none (1.04 against 0.54 J/m²). The dipole is unchecked. Where two metals' barriers were calculated to differ by 0.65 eV or more, the measured difference was typically a third of that, so a ranking of metals is the calculation's, and may not hold in real contacts. The 25 electron barriers that were calculated at 0.6 eV or less, with 1.5 eV or more for holes, were 0.5 eV too low on average. About a fifth of the library was added after this comparison: most of its magnets, ordered alloys and semimetals, every crystal of over 24 atoms, and those with Pr, Nd or a noble gas. Eleven electron barriers with those metals, seven of them Cr's, were then 0.77 eV off, or 0.43 without Cr on BN, which was 2.2 eV too low. Three more were stopped unfinished.", "properties": {"electron barrier": {"bar": "missed, with an error in a change of substrate of 0.63 eV, against a bar of 0.40 and 1.31 for predicting no change", "least_change_taken_as_resolved": "0.65 eV"}, "hole barrier": {"bar": "missed, with an error in a change of substrate of 0.80 eV, against a bar of 0.40 and 1.71 for predicting no change", "least_change_taken_as_resolved": "0.8 eV"}}, "failed": {"a barrier's change between two metals on one substrate": "an error of 0.44 eV, against a bar of 0.40 and 0.38 for predicting no change", "work of separation": "an error in a change of 1.04 J/m², against a bar of 0.45 and 0.54 for predicting no change"}}, "known_limit": "Against measurements of liquid metals on crystals with a gap, this method's works of separation did worse than predicting no change. They are those of ideal, clean faces, and can be many times the measured ones, above all on diamond, SiC and nitrides. Our DFT code often warns that a k-mesh, which is shifted off Γ, lacks the crystal's symmetry. For 107 bulk crystals with that warning, the HSE06 gaps were within 0.1 eV of VASP's. Its effect on the slabs is untested.", "warnings": ["Nothing tests how far the two crystals would react in time, or whether this interface could be grown. Other faces, endings or oxygen contents can give very different values."], "caution": "Some of these results are doubtful; see the notes after them.", "substrate": {"formula": "BaCu2O2", "space_group": "I4_1/amd", "lattice_lengths_A": [5.693, 5.693, 10.027], "face": "(100)", "cells_in_the_ending": 1, "outer_planes_before_relaxing": "Cu, Ba₂Cu₂O₄ at 1.4 Å, Cu₂ at 2.8 Å (the cut goes through a plane of Cu₂, and leaves it partly filled, with Cu)", "on_the_relaxed_bare_face": "each element's outermost atom lies at a depth of 0.0 Å for Cu, 0.3 Å for Ba and 0.3 Å for O", "hse06_gap_eV": 2.58, "r2scan_rvv10_gap_without_spin_orbit_coupling_eV": 1.58, "spin_orbit_coupling_included": true, "bare_ionisation_energy_eV": 4.38, "bare_electron_affinity_eV": 1.79}, "film": {"formula": "Ti2AlN", "space_group": "P6_3/mmc", "lattice_lengths_A": [2.975, 2.975, 13.605], "face": "(0001)", "cells_in_the_ending": 1, "outer_planes_before_relaxing": "Ti, N at 1.2 Å, Ti at 2.3 Å", "on_the_relaxed_bare_face": "each element's outermost atom lies at a depth of 0.0 Å for Ti, 1.2 Å for N and 4.6 Å for Al", "note": "The lattice lengths are the unstrained crystal's, and the bare levels the strained film's.", "bare_work_function_eV": 4.96}, "fit": "8 cells of Ti₂AlN(0001) on 1 of BaCu₂O₂(100), with [11-20] along [010], in 57.1 Å² and 134 atoms; the film is strained by −2.7% and −4.3% in the plane and +2.1% along its normal", "values": {"electron_barrier_eV": 0.37, "hole_barrier_eV": 2.21, "work_of_separation_J_per_m2": 3.01, "shortest_distance_across_A": 2.0, "interface_dipole_eV": 2.79}, "standard_errors": {}, "definitions": {"electron_barrier_eV": "The substrate's conduction edge less the Fermi level.", "hole_barrier_eV": "The Fermi level less the substrate's valence edge.", "work_of_separation_J_per_m2": "The energy to part the interface into two relaxed slabs, with the film still strained.", "shortest_distance_across_A": "The shortest distance between an atom of the substrate and one of the film.", "interface_dipole_eV": "How far joining raises the film's levels against the substrate's, from where a common vacuum level puts them."}, "search": ["the learned potential PET-MAD, with D3's dispersion, relaxed 32 placings of 2 pairs of endings, and has a work of separation of 3.34 J/m² for this one", "BaCu₂O₂ ends, before relaxing and in one cell of its face, in Cu, Ba₂Cu₂O₄ at 1.4 Å, Cu₂ at 2.8 Å (the cut goes through a plane of Cu₂, and leaves it partly filled, with Cu)", "Ti₂AlN ends, before relaxing and in one cell of its face, in Ti, N at 1.2 Å, Ti at 2.3 Å"], "other_endings": [], "bonding": "shortest distance across 2.00 Å (Ti–O, the film's atom first); contacts within 1.17 times their covalent radii and 0.7 Å of both atoms' shortest: Ti–O 10.5 per nm² at 2.00–2.11 Å, Ti–Cu 12.3 per nm² at 2.52–2.74 Å, Ti–Ba 1.8 per nm² at 3.38 Å", "structure": {"cell_A": [[5.693, 0.0, 0.0], [0.0, 10.027, 0.0], [0.0, 0.0, 46.08]], "symbols": "Cu Ba Ba Cu Cu O O O O Cu Cu Ba Ba Cu Cu O O O O Cu Cu Ba Ba Cu Cu O O O O Cu Cu Ba Ba Cu Cu O O O O Cu Cu Ba Ba Cu Cu O O O O Cu Cu Ba Ba Cu Cu O O O O Cu Cu Ba Ba Cu Cu O O O O Cu Al Ti N Ti Al Ti N Ti Al Ti N Ti Al Ti N Ti Al Ti N Ti Al Ti N Ti Al Ti N Ti Al Ti N Ti Al Ti N Ti Al Ti N Ti Al Ti N Ti Al Ti N Ti Al Ti N Ti Al Ti N Ti Al Ti N Ti Al Ti N Ti", "substrate_atoms": 70, "positions_from_the_learned_potential_A": [[0.0, 0.52, 7.07], [2.85, 2.36, 7.44], [0.0, 5.03, 7.45], [1.42, 8.66, 7.47], [4.26, 8.65, 7.47], [5.69, 2.37, 7.45], [2.84, 4.83, 7.61], [2.84, 9.77, 7.65], [5.69, 7.54, 7.61], [2.85, 6.01, 8.97], [5.69, 1.6, 9.19], [5.69, 7.49, 10.34], [2.85, 9.96, 10.35], [4.27, 3.7, 10.29], [1.41, 3.7, 10.29], [2.85, 7.3, 10.3], [5.69, 0.15, 10.37], [5.69, 4.87, 10.3], [2.84, 2.54, 10.29], [5.69, 1.25, 11.79], [2.85, 6.27, 11.79], [2.85, 2.51, 13.22], [5.69, 5.01, 13.22], [1.42, 8.77, 13.22], [4.27, 8.77, 13.22], [5.69, 2.4, 13.22], [2.85, 5.12, 13.22], [2.85, 9.92, 13.22], [0.0, 7.62, 13.22], [2.85, 6.27, 14.64], [0.0, 1.25, 14.64], [0.0, 7.52, 16.06], [2.85, 0.0, 16.06], [4.27, 3.76, 16.06], [1.42, 3.76, 16.06], [2.85, 7.42, 16.06], [0.0, 0.1, 16.06], [5.69, 4.91, 16.06], [2.85, 2.61, 16.06], [0.0, 1.25, 17.49], [2.85, 6.27, 17.49], [2.85, 2.51, 18.91], [0.0, 5.01, 18.91], [1.42, 8.77, 18.91], [4.27, 8.77, 18.91], [5.69, 2.4, 18.91], [2.85, 5.12, 18.91], [2.85, 9.92, 18.91], [0.0, 7.62, 18.91], [2.87, 5.89, 20.7], [5.69, 1.09, 20.18], [0.07, 7.41, 21.75], [2.87, 9.74, 21.63], [4.25, 3.6, 21.59], [1.4, 3.68, 21.63], [2.93, 6.97, 22.32], [0.0, 9.9, 21.56], [5.65, 4.81, 21.63], [2.8, 2.47, 21.6], [5.65, 1.22, 22.77], [2.79, 6.94, 24.21], [2.73, 2.3, 24.27], [5.26, 4.96, 24.33], [1.48, 9.42, 25.41], [4.19, 9.43, 25.38], [5.62, 2.57, 23.95], [2.94, 6.56, 26.15], [2.82, 9.84, 24.09], [0.07, 6.55, 26.28], [5.65, 1.59, 25.59], [4.36, 4.06, 39.01], [0.08, 3.22, 36.75], [4.35, 2.38, 35.56], [4.35, 4.05, 34.36], [0.08, 3.21, 32.12], [4.35, 4.06, 29.89], [4.35, 2.39, 28.74], [0.1, 3.22, 27.57], [2.93, 6.57, 39.01], [4.35, 5.73, 36.75], [2.93, 4.89, 35.56], [2.93, 6.55, 34.36], [4.35, 5.71, 32.12], [2.92, 6.56, 29.84], [2.93, 4.88, 28.69], [4.34, 5.75, 27.47], [1.51, 4.06, 39.01], [2.93, 3.22, 36.75], [1.51, 2.38, 35.56], [1.5, 4.05, 34.36], [2.93, 3.21, 32.12], [1.51, 4.06, 29.89], [1.51, 2.39, 28.74], [2.94, 3.22, 27.55], [0.09, 6.57, 39.01], [1.51, 5.73, 36.75], [0.08, 4.89, 35.56], [0.08, 6.55, 34.36], [1.5, 5.71, 32.12], [0.08, 6.57, 29.85], [0.08, 4.9, 28.7], [1.51, 5.74, 27.41], [4.36, 9.07, 39.01], [0.08, 8.23, 36.75], [4.35, 7.39, 35.56], [4.35, 9.06, 34.36], [0.08, 8.22, 32.12], [4.35, 9.04, 29.86], [4.34, 7.39, 28.64], [0.07, 8.21, 27.38], [2.93, 1.55, 39.01], [4.35, 0.71, 36.75], [2.93, 9.9, 35.56], [2.93, 1.54, 34.36], [4.35, 0.7, 32.12], [2.93, 1.53, 29.91], [2.92, 9.89, 28.71], [4.34, 0.7, 27.56], [1.51, 9.07, 39.01], [2.93, 8.23, 36.75], [1.51, 7.39, 35.56], [1.5, 9.06, 34.36], [2.93, 8.22, 32.12], [1.5, 9.04, 29.86], [1.5, 7.39, 28.63], [2.92, 8.2, 27.42], [0.09, 1.55, 39.01], [1.51, 0.71, 36.75], [0.08, 9.9, 35.56], [0.08, 1.54, 34.36], [1.5, 0.7, 32.12], [0.08, 1.53, 29.91], [0.08, 9.9, 28.69], [1.51, 0.71, 27.56]], "relaxed_positions_A": [[0.0, 0.52, 7.07], [2.85, 2.36, 7.44], [0.0, 5.03, 7.45], [1.42, 8.66, 7.47], [4.26, 8.65, 7.47], [5.69, 2.37, 7.45], [2.84, 4.83, 7.61], [2.84, 9.77, 7.65], [5.69, 7.54, 7.61], [2.85, 6.01, 8.97], [5.69, 1.6, 9.19], [5.69, 7.49, 10.34], [2.85, 9.96, 10.35], [4.27, 3.7, 10.29], [1.41, 3.7, 10.29], [2.85, 7.3, 10.3], [5.69, 0.15, 10.37], [5.69, 4.87, 10.3], [2.84, 2.54, 10.29], [5.69, 1.25, 11.79], [2.85, 6.27, 11.79], [2.85, 2.51, 13.22], [5.69, 5.01, 13.22], [1.42, 8.77, 13.22], [4.27, 8.77, 13.22], [5.69, 2.4, 13.22], [2.85, 5.12, 13.22], [2.85, 9.92, 13.22], [0.0, 7.62, 13.22], [2.85, 6.27, 14.64], [0.0, 1.25, 14.64], [0.0, 7.52, 16.06], [2.85, 0.0, 16.06], [4.27, 3.76, 16.06], [1.42, 3.76, 16.06], [2.85, 7.42, 16.06], [0.0, 0.1, 16.06], [5.69, 4.91, 16.06], [2.85, 2.61, 16.06], [0.0, 1.25, 17.49], [2.85, 6.27, 17.49], [2.85, 2.51, 18.91], [0.0, 5.01, 18.91], [1.42, 8.77, 18.91], [4.27, 8.77, 18.91], [5.69, 2.4, 18.91], [2.85, 5.12, 18.91], [2.85, 9.92, 18.91], [0.0, 7.62, 18.91], [2.85, 5.88, 20.7], [5.7, 1.08, 20.17], [0.03, 7.39, 21.76], [2.87, 9.77, 21.64], [4.26, 3.63, 21.61], [1.4, 3.62, 21.62], [2.82, 6.96, 22.31], [0.02, 9.87, 21.52], [5.68, 4.79, 21.62], [2.83, 2.47, 21.59], [5.7, 1.17, 22.75], [2.86, 6.92, 24.21], [2.85, 2.31, 24.31], [5.68, 4.93, 24.35], [1.52, 9.41, 25.4], [4.19, 9.42, 25.39], [5.69, 2.52, 23.93], [2.89, 6.59, 26.14], [2.85, 9.83, 24.07], [0.04, 6.55, 26.3], [5.7, 1.55, 25.58], [4.32, 4.05, 39.05], [0.04, 3.2, 36.79], [4.31, 2.36, 35.59], [4.31, 4.03, 34.4], [0.04, 3.19, 32.16], [4.31, 4.05, 29.89], [4.31, 2.37, 28.73], [0.04, 3.2, 27.56], [2.89, 6.55, 39.05], [4.31, 5.71, 36.79], [2.89, 4.87, 35.59], [2.89, 6.54, 34.4], [4.31, 5.7, 32.16], [2.88, 6.54, 29.86], [2.88, 4.87, 28.66], [4.3, 5.74, 27.45], [1.47, 4.05, 39.05], [2.89, 3.2, 36.79], [1.46, 2.36, 35.59], [1.46, 4.03, 34.4], [2.88, 3.19, 32.16], [1.46, 4.05, 29.89], [1.46, 2.37, 28.73], [2.88, 3.18, 27.57], [0.05, 6.55, 39.05], [1.47, 5.71, 36.79], [0.04, 4.87, 35.59], [0.04, 6.54, 34.4], [1.46, 5.7, 32.16], [0.04, 6.54, 29.85], [0.04, 4.88, 28.67], [1.47, 5.74, 27.44], [4.32, 9.06, 39.05], [0.04, 8.22, 36.79], [4.31, 7.38, 35.59], [4.31, 9.05, 34.4], [0.04, 8.2, 32.16], [4.31, 9.03, 29.89], [4.31, 7.38, 28.65], [0.04, 8.23, 27.4], [2.89, 1.54, 39.05], [4.31, 0.7, 36.79], [2.89, 9.88, 35.59], [2.89, 1.53, 34.4], [4.31, 0.68, 32.16], [2.88, 1.52, 29.92], [2.88, 9.87, 28.71], [4.31, 0.69, 27.56], [1.47, 9.06, 39.05], [2.89, 8.22, 36.79], [1.46, 7.38, 35.59], [1.46, 9.05, 34.4], [2.88, 8.2, 32.16], [1.46, 9.03, 29.88], [1.46, 7.38, 28.65], [2.88, 8.2, 27.45], [0.05, 1.54, 39.05], [1.47, 0.7, 36.79], [0.04, 9.88, 35.59], [0.04, 1.53, 34.4], [1.46, 0.68, 32.16], [0.04, 1.52, 29.91], [0.04, 9.88, 28.69], [1.46, 0.69, 27.55]], "largest_force_eV_per_A": 0.037}, "notes_on_the_results": {"warnings": ["The slab of BaCu₂O₂ carries a field, by which its levels are put 0.13 eV lower at the interface than in its middle. The values are less sure for that.", "BaCu₂O₂'s bare levels, and so the dipole, are those of its partly filled plane, and may be far from a real surface's. So may the line-up, where the crystals hardly bond.", "The joined cell has rearranged, moving an atom of O in BaCu₂O₂ by 2.1 Å, and another search could end elsewhere.", "The crystals have begun to react or mix, and the values include that. These atoms have lost at least half of their shortest bonds to their own crystal, and are bonded to the other: 2 Cu of BaCu₂O₂ (from O to Ti) and 1 O of BaCu₂O₂ (from Cu to Ti).", "Alone, the slab of BaCu₂O₂ has rearranged, moving an atom of Cu by 1.3 Å. Its bare levels are that slab's, and the work is measured against it."]}, "run_times": ["structure search with the learned potential PET-MAD and D3 (134 atoms): 535 s on 16 vCPUs (AMD EPYC).", "r²SCAN+rVV10 potentials and edges of a bulk crystal in our DFT code (10 atoms): 6 s on 16 vCPUs (AMD EPYC).", "HSE06 band edges of a bulk crystal in our DFT code (10 atoms): 7 s on 16 vCPUs (AMD EPYC).", "r²SCAN+rVV10 relaxation of a slab in our DFT code, 3 runs (64 to 134 atoms): 106 to 686 s each on 16 vCPUs (AMD EPYC, Intel Xeon).", "r²SCAN+rVV10 single point of a slab in our DFT code, 3 runs (64 to 134 atoms): 80 to 365 s each on 16 vCPUs (Intel Xeon)."]}